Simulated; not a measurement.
{"material": "P6₃/mmc TaS₂(0001) on Fm-3m CeO₂(111)", "family": "metals on semiconductors and insulators", "design": {"substrate": "CeO2", "film": "TaS2", "fit": 1}, "method": "One abrupt interface between two stoichiometric slabs in vacuum, at 0 K, with the film strained to the substrate. Indices are on the axes of each space group's standard setting. Each crystal was relaxed beforehand in r²SCAN+rVV10 in VASP. The learned potential PET-MAD ranked its faces and endings, and with D3 chose the arrangement, and but for magnetic metals and some other magnets set the film's thinning and inner displacements and each slab's far face, which DFT holds as they are. r²SCAN+rVV10 in our DFT code (PAW, 480 eV, dipole correction) relaxed up to 6 Å on each side of the interface, and the same atoms of each slab alone, for up to three pairs of endings. The values are those of the pair with the highest work of separation less the cost of its two cuts, which is the potential's less what the bare slabs gain in DFT. Band edges are those of the unstrained bulk crystals in HSE06, plus any spin–orbit shift from r²SCAN in VASP, lined up by the atoms' potentials in each slab's middle, and followed to the interface along any field there.", "check_against_measurements": {"summary": "The barriers were compared with published measurements on 249 pairs, whatever face was measured and with a pair's two barriers related by its measured gap, and were 0.45 eV off for electrons and 0.53 for holes (root mean square), with the largest misses on wide gaps. Their differences between two substrates under one metal beat predicting none, though for electrons only narrowly without the gaps of over 5 eV, but those between two metals on one substrate didn't: they were 0.44 eV off against 0.38, though 70% of those measured at 0.2 eV or more had the right sign. The works were compared with those of 62 pairs, mostly from liquid drops on ceramics or glass and then raised by 28% (the median by which the solid metals' calculated surface energies exceed their liquids' measured surface tensions), and were 0.76 J/m² too high on average, most of all on nitrides, SiC and diamond, and their differences were worse than predicting none (1.04 against 0.54 J/m²). The dipole is unchecked. Where two metals' barriers were calculated to differ by 0.65 eV or more, the measured difference was typically a third of that, so a ranking of metals is the calculation's, and may not hold in real contacts. The 25 electron barriers that were calculated at 0.6 eV or less, with 1.5 eV or more for holes, were 0.5 eV too low on average. About a fifth of the library was added after this comparison: most of its magnets, ordered alloys and semimetals, every crystal of over 24 atoms, and those with Pr, Nd or a noble gas. Eleven electron barriers with those metals, seven of them Cr's, were then 0.77 eV off, or 0.43 without Cr on BN, which was 2.2 eV too low. Three more were stopped unfinished.", "properties": {"electron barrier": {"bar": "missed, with an error in a change of substrate of 0.63 eV, against a bar of 0.40 and 1.31 for predicting no change", "least_change_taken_as_resolved": "0.65 eV"}, "hole barrier": {"bar": "missed, with an error in a change of substrate of 0.80 eV, against a bar of 0.40 and 1.71 for predicting no change", "least_change_taken_as_resolved": "0.8 eV"}}, "failed": {"a barrier's change between two metals on one substrate": "an error of 0.44 eV, against a bar of 0.40 and 0.38 for predicting no change", "work of separation": "an error in a change of 1.04 J/m², against a bar of 0.45 and 0.54 for predicting no change"}}, "known_limit": "Against measurements of liquid metals on crystals with a gap, this method's works of separation did worse than predicting no change. They are those of ideal, clean faces, and can be many times the measured ones, above all on diamond, SiC and nitrides.", "warnings": ["Nothing tests how far the two crystals would react in time, or whether this interface could be grown. Other faces, endings or oxygen contents can give very different values."], "substrate": {"formula": "CeO2", "space_group": "Fm-3m", "lattice_lengths_A": [5.422, 5.422, 5.422], "face": "(111)", "cells_in_the_ending": 1, "outer_planes_before_relaxing": "O, Ce at 0.8 Å, O at 1.6 Å", "on_the_relaxed_bare_face": "each element's outermost atom lies at a depth of 0.0 Å for O and 0.8 Å for Ce", "hse06_gap_eV": 3.48, "r2scan_rvv10_gap_without_spin_orbit_coupling_eV": 2.23, "spin_orbit_coupling_included": true, "bare_ionisation_energy_eV": 7.22, "bare_electron_affinity_eV": 3.74}, "film": {"formula": "TaS2", "space_group": "P6_3/mmc", "lattice_lengths_A": [3.322, 3.322, 12.152], "face": "(0001)", "cells_in_the_ending": 1, "outer_planes_before_relaxing": "S, Ta at 1.6 Å", "on_the_relaxed_bare_face": "each element's outermost atom lies at a depth of 0.0 Å for S and 1.6 Å for Ta", "note": "The lattice lengths are the unstrained crystal's, and the bare levels the strained film's.", "bare_work_function_eV": 6.12}, "fit": "4 cells of TaS₂(0001) on 3 of CeO₂(111), with [2-1-10] along [1-21], in 38.2 Å² and 78 atoms; the film is strained by −0.1% and −0.1% in the plane and +0.1% along its normal", "values": {"electron_barrier_eV": 2.25, "hole_barrier_eV": 1.23, "work_of_separation_J_per_m2": 0.37, "shortest_distance_across_A": 3.03, "interface_dipole_eV": 0.13}, "standard_errors": {}, "definitions": {"electron_barrier_eV": "The substrate's conduction edge less the Fermi level.", "hole_barrier_eV": "The Fermi level less the substrate's valence edge.", "work_of_separation_J_per_m2": "The energy to part the interface into two relaxed slabs, with the film still strained.", "shortest_distance_across_A": "The shortest distance between an atom of the substrate and one of the film.", "interface_dipole_eV": "How far joining raises the film's levels against the substrate's, from where a common vacuum level puts them."}, "search": ["the learned potential PET-MAD, with D3's dispersion, relaxed 32 placings, and has a work of separation of 0.65 J/m² for this one", "CeO₂ ends, before relaxing and in one cell of its face, in O, Ce at 0.8 Å, O at 1.6 Å", "TaS₂ ends, before relaxing and in one cell of its face, in S, Ta at 1.6 Å"], "other_endings": [], "bonding": "shortest distance across 3.03 Å (S–O, the film's atom first); contacts within 1.17 times their covalent radii and 0.7 Å of both atoms' shortest: none", "structure": {"cell_A": [[0.0, 6.641, 0.0], [-5.751, -3.32, 0.0], [0.0, 0.0, 43.2]], "symbols": "O Ce O O Ce O O Ce O O Ce O O Ce O O Ce O O Ce O O Ce O O Ce O O Ce O O Ce O O Ce O O Ce O O Ce O O Ce O O Ce O O Ce O O Ce O S Ta S S Ta S S Ta S S Ta S S Ta S S Ta S S Ta S S Ta S", "substrate_atoms": 54, "positions_from_the_learned_potential_A": [[-3.83, 0.0, 7.2], [-1.92, 1.11, 7.96], [-3.83, 2.21, 8.76], [-1.92, 1.11, 10.28], [-3.84, 2.22, 11.07], [-3.83, -0.0, 11.85], [-3.83, 2.21, 13.41], [-3.83, 0.0, 14.19], [-1.92, 1.11, 14.98], [-3.83, 0.0, 16.54], [-1.92, 1.11, 17.32], [-3.83, 2.21, 18.11], [-1.92, 1.11, 19.66], [-3.84, 2.21, 20.44], [-3.83, -0.01, 21.22], [-3.83, 2.22, 22.69], [-3.83, 0.01, 23.56], [-1.98, 1.14, 24.21], [-5.75, 3.32, 7.2], [-3.83, 4.43, 7.96], [-5.75, -1.11, 8.76], [-3.83, -2.21, 10.28], [-0.0, 2.22, 11.07], [-5.75, 3.32, 11.85], [0.0, 2.21, 13.41], [-0.0, 0.0, 14.19], [-3.83, 4.43, 14.98], [-0.0, 0.0, 16.54], [-3.83, -2.21, 17.32], [0.0, 2.21, 18.11], [-3.84, 4.43, 19.65], [-0.0, 2.21, 20.45], [-0.01, -0.0, 21.22], [-0.01, 2.21, 22.75], [-5.73, 3.31, 23.57], [-3.85, 4.36, 24.22], [-1.91, 3.32, 7.2], [-5.75, 1.11, 7.96], [-1.92, 5.54, 8.76], [-5.75, 1.11, 10.28], [-1.92, -1.1, 11.07], [-1.92, 3.32, 11.85], [-1.92, 5.53, 13.41], [-1.92, 3.32, 14.19], [-5.75, 1.11, 14.98], [-1.92, 3.32, 16.54], [0.0, 4.43, 17.32], [-1.92, 5.53, 18.11], [-5.75, 1.11, 19.65], [-1.92, -1.1, 20.45], [-1.91, 3.33, 21.21], [-1.92, 5.53, 22.77], [-1.93, 3.3, 23.56], [-5.68, 1.13, 24.21], [-4.77, 0.58, 36.0], [-5.73, -1.08, 34.44], [-4.77, 0.58, 32.89], [-3.81, -1.08, 29.93], [-5.73, -1.09, 28.39], [-3.81, -1.05, 26.85], [-4.77, -2.74, 36.0], [-5.73, 2.24, 34.44], [-4.77, -2.74, 32.89], [-3.81, 2.23, 29.94], [-5.72, 2.22, 28.39], [-3.81, 2.24, 26.83], [-1.89, 2.24, 36.0], [-2.85, 0.58, 34.44], [-1.89, 2.24, 32.89], [-0.93, 0.57, 29.94], [-2.84, 0.59, 28.39], [-0.9, 0.55, 26.85], [-1.89, -1.08, 36.0], [-2.85, 3.9, 34.44], [-1.89, -1.08, 32.89], [-0.94, 3.89, 29.94], [-2.87, 3.9, 28.39], [-0.97, 3.88, 26.85]], "relaxed_positions_A": [[-3.83, 0.0, 7.2], [-1.92, 1.11, 7.96], [-3.83, 2.21, 8.76], [-1.92, 1.11, 10.28], [-3.84, 2.22, 11.07], [-3.83, -0.0, 11.85], [-3.83, 2.21, 13.41], [-3.83, 0.0, 14.19], [-1.92, 1.11, 14.98], [-3.83, 0.0, 16.54], [-1.92, 1.11, 17.32], [-3.83, 2.21, 18.11], [-1.92, 1.11, 19.67], [-3.83, 2.21, 20.45], [-3.83, -0.01, 21.25], [-3.83, 2.21, 22.75], [-3.83, 0.01, 23.56], [-1.94, 1.12, 24.3], [-5.75, 3.32, 7.2], [-3.83, 4.43, 7.96], [-5.75, -1.11, 8.76], [-3.83, -2.21, 10.28], [-0.0, 2.22, 11.07], [-5.75, 3.32, 11.85], [0.0, 2.21, 13.41], [0.0, 0.0, 14.19], [-3.83, 4.43, 14.98], [0.0, 0.0, 16.54], [-3.83, -2.21, 17.32], [0.0, 2.21, 18.11], [-3.83, 4.43, 19.67], [0.0, 2.21, 20.46], [-0.0, 0.0, 21.25], [-0.0, 2.21, 22.78], [-5.74, 3.32, 23.56], [-3.84, 4.39, 24.3], [-1.91, 3.32, 7.2], [-5.75, 1.11, 7.96], [-1.92, 5.54, 8.76], [-5.75, 1.11, 10.28], [-1.92, -1.1, 11.07], [-1.92, 3.32, 11.85], [-1.92, 5.53, 13.41], [-1.92, 3.32, 14.19], [-5.75, 1.11, 14.98], [-1.92, 3.32, 16.54], [0.0, 4.43, 17.32], [-1.92, 5.53, 18.11], [-5.75, 1.11, 19.67], [-1.92, -1.11, 20.46], [-1.91, 3.32, 21.25], [-1.92, 5.53, 22.78], [-1.92, 3.31, 23.56], [-5.72, 1.12, 24.3], [-4.77, 0.57, 36.31], [-5.73, -1.09, 34.74], [-4.77, 0.57, 33.2], [-3.8, -1.08, 30.19], [-5.75, -1.08, 28.66], [-3.8, -1.06, 27.13], [-4.77, -2.75, 36.31], [-5.73, 2.23, 34.74], [-4.77, -2.75, 33.2], [-3.82, 2.24, 30.25], [-5.68, 2.23, 28.66], [-3.82, 2.24, 27.06], [-1.9, 2.23, 36.31], [-2.86, 0.57, 34.74], [-1.9, 2.23, 33.2], [-0.94, 0.56, 30.2], [-2.86, 0.64, 28.66], [-0.92, 0.56, 27.11], [-1.9, -1.09, 36.31], [-2.86, 3.89, 34.74], [-1.9, -1.09, 33.2], [-0.94, 3.91, 30.2], [-2.87, 3.85, 28.66], [-0.96, 3.91, 27.12]], "largest_force_eV_per_A": 0.024}, "run_times": ["structure search with the learned potential PET-MAD and D3 (78 atoms): 88 s on 16 vCPUs (Intel Xeon).", "r²SCAN+rVV10 potentials and edges of a bulk crystal in our DFT code (3 atoms): 14 s on 16 vCPUs (AMD EPYC).", "HSE06 band edges of a bulk crystal in our DFT code (3 atoms): 74 s on 16 vCPUs (AMD EPYC).", "r²SCAN+rVV10 relaxation of a slab in our DFT code, 4 runs (54 to 78 atoms): 330 to 4,320 s each on 16 vCPUs (AMD EPYC).", "r²SCAN+rVV10 single point of a slab in our DFT code, 2 runs (54 to 78 atoms): 281 to 2,442 s each on 16 vCPUs (AMD EPYC, Intel Xeon).", "r²SCAN+rVV10 relaxation of a slab in our DFT code (24 atoms): 24 s on 16 vCPUs (AMD EPYC).", "r²SCAN+rVV10 single point of a slab in our DFT code (24 atoms): 30 s on 16 vCPUs (AMD EPYC)."]}